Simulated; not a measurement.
{"material": "Cmcm CrB(010) on P2/c ScNbO₄(110)", "family": "metals on semiconductors and insulators", "design": {"substrate": "ScNbO4", "film": "CrB", "fit": 1}, "method": "One abrupt interface between two stoichiometric slabs in vacuum, at 0 K, with the film strained to the substrate. Indices are on the axes of each space group's standard setting. Each crystal was relaxed beforehand in r²SCAN+rVV10 in VASP. The learned potential PET-MAD ranked its faces and endings, and with D3 chose the arrangement, and but for magnetic metals and some other magnets set the film's thinning and inner displacements and each slab's far face, which DFT holds as they are. r²SCAN+rVV10 in our DFT code (PAW, 480 eV, dipole correction) relaxed up to 6 Å on each side of the interface, and the same atoms of each slab alone, for up to three pairs of endings. The values are those of the pair with the highest work of separation less the cost of its two cuts, which is the potential's less what the bare slabs gain in DFT. Band edges are those of the unstrained bulk crystals in HSE06, plus any spin–orbit shift from r²SCAN in VASP, lined up by the atoms' potentials in each slab's middle, and followed to the interface along any field there.", "check_against_measurements": {"summary": "The barriers were compared with published measurements on 249 pairs, whatever face was measured and with a pair's two barriers related by its measured gap, and were 0.45 eV off for electrons and 0.53 for holes (root mean square), with the largest misses on wide gaps. Their differences between two substrates under one metal beat predicting none, though for electrons only narrowly without the gaps of over 5 eV, but those between two metals on one substrate didn't: they were 0.44 eV off against 0.38, though 70% of those measured at 0.2 eV or more had the right sign. The works were compared with those of 62 pairs, mostly from liquid drops on ceramics or glass and then raised by 28% (the median by which the solid metals' calculated surface energies exceed their liquids' measured surface tensions), and were 0.76 J/m² too high on average, most of all on nitrides, SiC and diamond, and their differences were worse than predicting none (1.04 against 0.54 J/m²). The dipole is unchecked. Where two metals' barriers were calculated to differ by 0.65 eV or more, the measured difference was typically a third of that, so a ranking of metals is the calculation's, and may not hold in real contacts. The 25 electron barriers that were calculated at 0.6 eV or less, with 1.5 eV or more for holes, were 0.5 eV too low on average. About a fifth of the library was added after this comparison: most of its magnets, ordered alloys and semimetals, every crystal of over 24 atoms, and those with Pr, Nd or a noble gas. Eleven electron barriers with those metals, seven of them Cr's, were then 0.77 eV off, or 0.43 without Cr on BN, which was 2.2 eV too low. Three more were stopped unfinished.", "properties": {"electron barrier": {"bar": "missed, with an error in a change of substrate of 0.63 eV, against a bar of 0.40 and 1.31 for predicting no change", "least_change_taken_as_resolved": "0.65 eV"}, "hole barrier": {"bar": "missed, with an error in a change of substrate of 0.80 eV, against a bar of 0.40 and 1.71 for predicting no change", "least_change_taken_as_resolved": "0.8 eV"}}, "failed": {"a barrier's change between two metals on one substrate": "an error of 0.44 eV, against a bar of 0.40 and 0.38 for predicting no change", "work of separation": "an error in a change of 1.04 J/m², against a bar of 0.45 and 0.54 for predicting no change"}}, "known_limit": "Against measurements of liquid metals on crystals with a gap, this method's works of separation did worse than predicting no change. They are those of ideal, clean faces, and can be many times the measured ones, above all on diamond, SiC and nitrides.", "warnings": ["Nothing tests how far the two crystals would react in time, or whether this interface could be grown. Other faces, endings or oxygen contents can give very different values."], "caution": "Some of these results are doubtful; see the notes after them.", "substrate": {"formula": "ScNbO4", "space_group": "P2/c", "lattice_lengths_A": [4.818, 5.673, 5.089], "face": "(110)", "cells_in_the_ending": 1, "outer_planes_before_relaxing": "ScNbO₂, O₂ at 0.8 Å, O₂ at 2.0 Å, ScNbO₂ at 2.7 Å", "on_the_relaxed_bare_face": "each element's outermost atom lies at a depth of 0.0 Å for O, 0.6 Å for Sc and 0.7 Å for Nb", "hse06_gap_eV": 5.14, "r2scan_rvv10_gap_without_spin_orbit_coupling_eV": 4.0, "spin_orbit_coupling_included": true, "bare_ionisation_energy_eV": 8.01, "bare_electron_affinity_eV": 2.87}, "film": {"formula": "CrB", "space_group": "Cmcm", "lattice_lengths_A": [2.905, 7.79, 2.899], "face": "(010)", "cells_in_the_ending": 1, "outer_planes_before_relaxing": "Cr, B at 0.6 Å, B at 1.6 Å, Cr at 2.3 Å", "on_the_relaxed_bare_face": "each element's outermost atom lies at a depth of 0.0 Å for Cr and 0.4 Å for B", "note": "The lattice lengths are the unstrained crystal's, and the bare levels the strained film's.", "bare_work_function_eV": 4.27}, "fit": "9 cells of CrB(010) on 2 of ScNbO₄(110), with [100] along [1-11], in 75.7 Å² and 228 atoms; the film is strained by +3.4% and −3.3% in the plane and +0.0% along its normal", "values": {"electron_barrier_eV": 1.82, "hole_barrier_eV": 3.31, "work_of_separation_J_per_m2": 2.31, "shortest_distance_across_A": 1.86, "interface_dipole_eV": -0.42}, "standard_errors": {}, "definitions": {"electron_barrier_eV": "The substrate's conduction edge less the Fermi level.", "hole_barrier_eV": "The Fermi level less the substrate's valence edge.", "work_of_separation_J_per_m2": "The energy to part the interface into two relaxed slabs, with the film still strained.", "shortest_distance_across_A": "The shortest distance between an atom of the substrate and one of the film.", "interface_dipole_eV": "How far joining raises the film's levels against the substrate's, from where a common vacuum level puts them."}, "search": ["the learned potential PET-MAD, with D3's dispersion, relaxed 32 placings of 2 pairs of endings, and has a work of separation of 2.50 J/m² for this one", "ScNbO₄ ends, before relaxing and in one cell of its face, in ScNbO₂, O₂ at 0.8 Å, O₂ at 2.0 Å, ScNbO₂ at 2.7 Å", "CrB ends, before relaxing and in one cell of its face, in Cr, B at 0.6 Å, B at 1.6 Å, Cr at 2.3 Å"], "other_endings": ["in the same DFT with CrB ending in B, Cr at 0.6 Å, Cr at 2.3 Å, B at 2.9 Å, which ranks 1.11 J/m² behind: electron barrier 1.38 eV, hole barrier 3.76 eV, dipole +0.75 eV and work of separation 1.07 J/m², with a bare work function of 5.00 eV for CrB and B–O nearest across (its joined cell's furthest atom, of O, moved 0.74 Å)"], "bonding": "shortest distance across 1.86 Å (Cr–O, the film's atom first); contacts within 1.17 times their covalent radii and 0.7 Å of both atoms' shortest: Cr–O 10.6 per nm² at 1.86–2.12 Å, B–Nb 2.6 per nm² at 2.39–2.53 Å, B–Sc 2.6 per nm² at 2.48–2.66 Å, Cr–Nb 1.3 per nm² at 2.74 Å, Cr–Sc 1.3 per nm² at 2.93 Å", "structure": {"cell_A": [[4.993, 7.442, 0.0], [-5.185, 7.442, 0.0], [0.0, 0.0, 43.2]], "symbols": "O O Sc Nb O O O O Nb Sc O O O O Sc Nb O O O O Nb Sc O O O O Sc Nb O O O O Nb Sc O O O O Sc Nb O O O O Nb Sc O O O O Sc Nb O O O O Nb Sc O O O O Sc Nb O O O O Nb Sc O O O O Sc Nb O O O O Nb Sc O O O O Sc Nb O O O O Nb Sc O O O O Sc Nb O O O O Nb Sc O O O O Sc Nb O O O O Nb Sc O O Cr B B Cr Cr B B Cr Cr B B Cr Cr B B Cr Cr B B Cr Cr B B Cr Cr B B Cr Cr B B Cr Cr B B Cr Cr B B Cr Cr B B Cr Cr B B Cr Cr B B Cr Cr B B Cr Cr B B Cr Cr B B Cr Cr B B Cr Cr B B Cr Cr B B Cr Cr B B Cr Cr B B Cr Cr B B Cr Cr B B Cr Cr B B Cr Cr B B Cr Cr B B Cr Cr B B Cr", "substrate_atoms": 120, "positions_from_the_learned_potential_A": [[-0.87, 11.73, 7.05], [-1.35, 8.28, 6.99], [4.08, 6.29, 7.63], [-1.36, 10.02, 7.72], [-3.09, 10.42, 8.11], [0.76, 6.88, 8.22], [-0.48, 9.74, 9.36], [3.1, 5.98, 9.36], [1.43, 6.91, 9.94], [1.4, 3.16, 9.99], [-2.92, 8.62, 10.19], [0.5, 4.99, 10.22], [-0.29, 14.73, 11.01], [-2.03, 11.11, 11.06], [-1.2, 9.06, 11.28], [-1.21, 12.78, 11.29], [2.36, 6.35, 11.8], [0.61, 2.64, 11.92], [-0.45, 12.72, 13.0], [-2.16, 9.02, 13.1], [1.42, 2.6, 13.61], [1.37, 6.32, 13.62], [2.19, 4.3, 13.83], [-4.71, 8.11, 13.87], [-0.29, 10.39, 14.7], [3.09, 6.76, 14.74], [-1.27, 12.18, 14.96], [-1.22, 8.46, 14.96], [-2.83, 9.48, 15.48], [0.55, 5.78, 15.57], [-0.45, 8.4, 16.67], [2.93, 4.7, 16.77], [1.32, 5.72, 17.28], [-3.82, 9.44, 17.29], [2.09, 7.42, 17.51], [0.38, 3.79, 17.54], [-0.38, 13.51, 18.38], [-2.09, 9.88, 18.41], [-1.27, 7.86, 18.63], [-1.32, 11.57, 18.63], [2.26, 5.16, 19.15], [0.55, 1.45, 19.24], [-0.58, 11.53, 20.36], [-2.23, 7.83, 20.44], [-3.9, 9.04, 20.95], [1.4, 5.22, 20.97], [-2.96, 10.61, 21.25], [0.26, 6.95, 21.34], [-0.35, 9.16, 22.24], [3.04, 5.67, 22.22], [-1.28, 11.13, 22.72], [3.77, 7.37, 22.5], [-3.07, 8.32, 22.59], [0.53, 4.51, 22.65], [4.42, 7.31, 24.31], [2.79, 4.44, 24.53], [0.82, 4.37, 24.54], [-3.7, 7.86, 24.4], [0.62, 6.37, 24.51], [1.09, 2.39, 24.56], [-0.77, 4.29, 7.05], [3.74, 8.28, 6.99], [-1.01, 6.29, 7.63], [-1.27, 2.58, 7.72], [2.0, 10.42, 8.11], [-4.33, 6.88, 8.22], [-0.38, 2.3, 9.36], [-1.99, 5.98, 9.36], [-3.66, 6.91, 9.94], [1.31, 10.61, 9.99], [2.16, 8.62, 10.19], [0.4, 12.43, 10.22], [-0.2, 7.29, 11.01], [-1.94, 3.67, 11.06], [-1.11, 1.62, 11.28], [-1.12, 5.34, 11.29], [-2.72, 6.35, 11.8], [0.51, 10.08, 11.92], [-0.35, 5.28, 13.0], [2.93, 9.02, 13.1], [1.32, 10.05, 13.61], [-3.72, 6.32, 13.62], [-2.9, 4.3, 13.83], [0.38, 8.11, 13.87], [-0.19, 2.95, 14.7], [-2.0, 6.76, 14.74], [-1.18, 4.74, 14.96], [3.86, 8.46, 14.96], [2.26, 9.48, 15.48], [0.45, 13.22, 15.57], [-0.35, 0.96, 16.67], [-2.16, 4.7, 16.77], [-3.77, 5.72, 17.28], [1.27, 9.44, 17.29], [-3.0, 7.42, 17.51], [0.29, 11.23, 17.54], [-0.29, 6.06, 18.38], [3.0, 9.88, 18.41], [3.82, 7.86, 18.63], [-1.22, 4.13, 18.63], [-2.83, 5.16, 19.15], [0.45, 8.9, 19.24], [-0.34, 4.09, 20.29], [2.76, 7.8, 20.53], [1.23, 8.88, 20.95], [1.05, 12.61, 20.92], [2.03, 10.55, 21.13], [0.11, 14.41, 21.34], [-0.32, 1.81, 22.02], [-2.1, 5.57, 22.12], [-1.18, 3.64, 22.14], [-1.46, 7.31, 22.21], [2.17, 8.49, 22.98], [0.52, 11.94, 22.78], [-1.53, 7.8, 24.38], [-1.39, 3.78, 24.35], [1.59, 11.43, 24.42], [0.47, 8.4, 24.22], [-3.38, 5.84, 24.6], [-0.14, 10.37, 24.5], [1.05, 9.72, 36.21], [1.36, 7.65, 35.8], [0.22, 8.48, 34.7], [0.53, 6.41, 34.06], [0.22, 8.48, 32.45], [0.53, 6.41, 31.84], [-0.61, 7.24, 30.81], [1.37, 7.65, 30.21], [1.05, 9.72, 28.58], [1.37, 7.63, 27.96], [0.25, 8.47, 26.88], [0.55, 6.39, 26.37], [-2.27, 4.76, 36.21], [3.03, 10.13, 35.8], [1.89, 10.96, 34.7], [2.2, 8.89, 34.06], [1.89, 10.96, 32.45], [2.2, 8.89, 31.84], [1.06, 9.72, 30.81], [3.03, 10.13, 30.21], [-2.28, 4.76, 28.58], [3.03, 10.15, 27.96], [1.86, 10.97, 26.86], [2.23, 8.89, 26.46], [-0.61, 7.24, 36.21], [-0.3, 5.17, 35.8], [-1.44, 6.0, 34.7], [-1.13, 3.93, 34.06], [-1.44, 6.0, 32.45], [-1.13, 3.93, 31.84], [-2.27, 4.76, 30.81], [-0.3, 5.17, 30.21], [-0.6, 7.24, 28.59], [-0.3, 5.16, 27.97], [-1.43, 5.99, 26.94], [-1.16, 3.92, 26.34], [0.44, 13.85, 36.21], [0.75, 11.78, 35.8], [-0.4, 12.61, 34.7], [-0.09, 10.55, 34.06], [-0.4, 12.61, 32.45], [-0.09, 10.54, 31.84], [-1.23, 11.37, 30.81], [0.75, 11.79, 30.21], [0.43, 13.87, 28.57], [0.74, 11.78, 27.98], [-0.41, 12.62, 26.93], [-0.09, 10.53, 26.39], [-2.89, 8.89, 36.21], [-2.58, 6.82, 35.8], [-3.72, 7.65, 34.7], [-3.41, 5.58, 34.06], [-3.72, 7.65, 32.45], [-3.41, 5.58, 31.84], [0.44, 13.85, 30.81], [-2.58, 6.82, 30.21], [-2.89, 8.89, 28.58], [-2.57, 6.85, 27.96], [-3.72, 7.68, 26.9], [-3.43, 5.62, 26.44], [-1.23, 11.37, 36.21], [-0.92, 9.3, 35.8], [-2.06, 10.13, 34.7], [-1.75, 8.06, 34.06], [-2.06, 10.13, 32.45], [-1.75, 8.06, 31.84], [-2.89, 8.89, 30.81], [-0.92, 9.3, 30.21], [-1.23, 11.36, 28.58], [-0.91, 9.28, 27.95], [-2.07, 10.09, 26.92], [-1.7, 8.01, 26.35], [3.34, 8.06, 36.21], [3.65, 6.0, 35.8], [2.51, 6.82, 34.7], [2.82, 4.76, 34.06], [2.51, 6.82, 32.45], [2.82, 4.76, 31.84], [1.67, 5.58, 30.81], [3.65, 6.0, 30.21], [3.35, 8.06, 28.59], [3.65, 6.0, 27.95], [2.51, 6.81, 26.89], [2.84, 4.7, 26.35], [0.01, 3.1, 36.21], [0.32, 1.03, 35.8], [-0.82, 1.86, 34.7], [4.48, 7.24, 34.06], [-0.82, 1.86, 32.45], [4.48, 7.24, 31.84], [3.34, 8.06, 30.81], [0.32, 1.04, 30.21], [0.01, 3.11, 28.58], [0.31, 1.03, 27.95], [-0.82, 1.87, 26.92], [4.44, 7.26, 26.33], [1.67, 5.58, 36.21], [1.98, 3.51, 35.8], [0.84, 4.34, 34.7], [1.15, 2.28, 34.06], [0.84, 4.34, 32.45], [1.15, 2.28, 31.84], [0.01, 3.1, 30.81], [1.98, 3.51, 30.21], [1.68, 5.57, 28.57], [1.99, 3.51, 27.97], [0.84, 4.35, 26.92], [1.13, 2.3, 26.4]], "relaxed_positions_A": [[-0.87, 11.73, 7.05], [-1.35, 8.28, 6.99], [4.08, 6.29, 7.63], [-1.36, 10.02, 7.72], [-3.09, 10.42, 8.11], [0.76, 6.88, 8.22], [-0.48, 9.74, 9.36], [3.1, 5.98, 9.36], [1.43, 6.91, 9.94], [1.4, 3.16, 9.99], [-2.92, 8.62, 10.19], [0.5, 4.99, 10.22], [-0.29, 14.73, 11.01], [-2.03, 11.11, 11.06], [-1.2, 9.06, 11.28], [-1.21, 12.78, 11.29], [2.36, 6.35, 11.8], [0.61, 2.64, 11.92], [-0.45, 12.72, 13.0], [-2.16, 9.02, 13.1], [1.42, 2.6, 13.61], [1.37, 6.32, 13.62], [2.19, 4.3, 13.83], [-4.71, 8.11, 13.87], [-0.29, 10.39, 14.7], [3.09, 6.76, 14.74], [-1.27, 12.18, 14.96], [-1.22, 8.46, 14.96], [-2.83, 9.48, 15.48], [0.55, 5.78, 15.57], [-0.45, 8.4, 16.67], [2.93, 4.7, 16.77], [1.32, 5.72, 17.28], [-3.82, 9.44, 17.29], [2.09, 7.42, 17.51], [0.38, 3.79, 17.54], [-0.38, 13.51, 18.38], [-2.09, 9.88, 18.41], [-1.27, 7.86, 18.63], [-1.32, 11.57, 18.63], [2.26, 5.16, 19.15], [0.55, 1.45, 19.24], [-0.57, 11.53, 20.34], [-2.23, 7.85, 20.44], [-3.91, 9.04, 20.96], [1.39, 5.22, 20.99], [-2.95, 10.59, 21.26], [0.27, 6.95, 21.35], [-0.36, 9.16, 22.23], [3.05, 5.66, 22.2], [-1.29, 11.14, 22.74], [3.77, 7.37, 22.49], [-3.12, 8.28, 22.59], [0.53, 4.48, 22.65], [4.43, 7.31, 24.28], [2.8, 4.44, 24.51], [0.85, 4.34, 24.55], [-3.69, 7.83, 24.43], [0.64, 6.33, 24.52], [1.12, 2.36, 24.57], [-0.77, 4.29, 7.05], [3.74, 8.28, 6.99], [-1.01, 6.29, 7.63], [-1.27, 2.58, 7.72], [2.0, 10.42, 8.11], [-4.33, 6.88, 8.22], [-0.38, 2.3, 9.36], [-1.99, 5.98, 9.36], [-3.66, 6.91, 9.94], [1.31, 10.61, 9.99], [2.16, 8.62, 10.19], [0.4, 12.43, 10.22], [-0.2, 7.29, 11.01], [-1.94, 3.67, 11.06], [-1.11, 1.62, 11.28], [-1.12, 5.34, 11.29], [-2.72, 6.35, 11.8], [0.51, 10.08, 11.92], [-0.35, 5.28, 13.0], [2.93, 9.02, 13.1], [1.32, 10.05, 13.61], [-3.72, 6.32, 13.62], [-2.9, 4.3, 13.83], [0.38, 8.11, 13.87], [-0.19, 2.95, 14.7], [-2.0, 6.76, 14.74], [-1.18, 4.74, 14.96], [3.86, 8.46, 14.96], [2.26, 9.48, 15.48], [0.45, 13.22, 15.57], [-0.35, 0.96, 16.67], [-2.16, 4.7, 16.77], [-3.77, 5.72, 17.28], [1.27, 9.44, 17.29], [-3.0, 7.42, 17.51], [0.29, 11.23, 17.54], [-0.29, 6.06, 18.38], [3.0, 9.88, 18.41], [3.82, 7.86, 18.63], [-1.22, 4.13, 18.63], [-2.83, 5.16, 19.15], [0.45, 8.9, 19.24], [-0.34, 4.08, 20.29], [2.76, 7.82, 20.52], [1.23, 8.88, 20.96], [1.06, 12.61, 20.94], [2.04, 10.55, 21.11], [0.1, 14.4, 21.31], [-0.34, 1.82, 22.01], [-2.09, 5.59, 22.08], [-1.2, 3.65, 22.16], [-1.47, 7.34, 22.19], [2.15, 8.48, 22.99], [0.53, 11.92, 22.78], [-1.53, 7.78, 24.34], [-1.41, 3.72, 24.35], [1.59, 11.39, 24.45], [0.46, 8.34, 24.24], [-3.38, 5.81, 24.61], [-0.14, 10.35, 24.5], [1.09, 9.69, 36.26], [1.4, 7.62, 35.84], [0.26, 8.45, 34.75], [0.57, 6.39, 34.11], [0.26, 8.45, 32.49], [0.57, 6.38, 31.89], [-0.57, 7.21, 30.86], [1.4, 7.63, 30.24], [1.09, 9.68, 28.61], [1.4, 7.62, 27.96], [0.28, 8.44, 26.89], [0.57, 6.37, 26.4], [-2.24, 4.73, 36.26], [3.06, 10.1, 35.84], [1.92, 10.93, 34.75], [2.23, 8.87, 34.11], [1.92, 10.93, 32.49], [2.23, 8.86, 31.89], [1.09, 9.69, 30.86], [3.06, 10.1, 30.24], [-2.24, 4.74, 28.62], [3.06, 10.12, 27.98], [1.9, 10.95, 26.92], [2.29, 8.86, 26.47], [-0.57, 7.21, 36.26], [-0.26, 5.14, 35.84], [-1.41, 5.97, 34.75], [-1.1, 3.9, 34.11], [-1.41, 5.97, 32.49], [-1.1, 3.9, 31.89], [-2.24, 4.73, 30.86], [-0.27, 5.15, 30.25], [-0.57, 7.21, 28.62], [-0.27, 5.14, 27.98], [-1.4, 5.97, 26.97], [-1.13, 3.9, 26.39], [0.47, 13.82, 36.26], [0.78, 11.76, 35.84], [-0.36, 12.58, 34.75], [-0.05, 10.52, 34.11], [-0.36, 12.59, 32.49], [-0.05, 10.52, 31.89], [-1.19, 11.35, 30.86], [0.78, 11.76, 30.25], [0.47, 13.84, 28.61], [0.77, 11.75, 27.99], [-0.36, 12.59, 26.94], [-0.04, 10.52, 26.4], [-2.86, 8.86, 36.26], [-2.55, 6.8, 35.84], [-3.69, 7.62, 34.75], [-3.38, 5.56, 34.11], [-3.69, 7.63, 32.49], [-3.38, 5.56, 31.89], [0.47, 13.83, 30.86], [-2.55, 6.8, 30.24], [-2.85, 8.86, 28.62], [-2.54, 6.83, 27.97], [-3.7, 7.65, 26.91], [-3.39, 5.58, 26.45], [-1.19, 11.34, 36.26], [-0.88, 9.28, 35.84], [-2.02, 10.1, 34.75], [-1.71, 8.04, 34.11], [-2.02, 10.11, 32.49], [-1.72, 8.04, 31.89], [-2.86, 8.86, 30.86], [-0.88, 9.28, 30.24], [-1.19, 11.34, 28.61], [-0.87, 9.26, 27.95], [-2.03, 10.07, 26.95], [-1.68, 8.01, 26.38], [3.37, 8.04, 36.26], [3.68, 5.97, 35.84], [2.54, 6.8, 34.75], [2.85, 4.73, 34.11], [2.54, 6.8, 32.49], [2.85, 4.73, 31.89], [1.71, 5.56, 30.86], [3.68, 5.97, 30.24], [3.37, 8.03, 28.63], [3.68, 5.96, 27.96], [2.53, 6.77, 26.93], [2.87, 4.67, 26.39], [0.04, 3.08, 36.26], [0.35, 1.01, 35.84], [-0.79, 1.84, 34.75], [4.52, 7.21, 34.11], [-0.79, 1.84, 32.49], [4.51, 7.21, 31.89], [3.37, 8.04, 30.86], [0.35, 1.01, 30.24], [0.04, 3.09, 28.63], [0.35, 1.01, 27.98], [-0.77, 1.86, 26.97], [4.47, 7.23, 26.4], [1.71, 5.56, 36.26], [2.02, 3.49, 35.84], [0.88, 4.32, 34.75], [1.19, 2.25, 34.11], [0.88, 4.32, 32.49], [1.19, 2.25, 31.89], [0.05, 3.08, 30.86], [2.02, 3.49, 30.25], [1.71, 5.55, 28.61], [2.02, 3.49, 27.99], [0.87, 4.32, 26.94], [1.17, 2.28, 26.44]], "largest_force_eV_per_A": 0.018}, "notes_on_the_results": {"warnings": ["The joined cell has rearranged, moving an atom of O in ScNbO₄ by 1.4 Å, and another search could end elsewhere."]}, "run_times": ["structure search with the learned potential PET-MAD and D3 (228 atoms): 404 s on 16 vCPUs (AMD EPYC).", "r²SCAN+rVV10 potentials and edges of a bulk crystal in our DFT code (12 atoms): 5 s on 16 vCPUs (AMD EPYC).", "HSE06 band edges of a bulk crystal in our DFT code (12 atoms): 7 s on 16 vCPUs (AMD EPYC).", "r²SCAN+rVV10 relaxation of a slab in our DFT code, 5 runs (108 to 228 atoms): 102 to 1,206 s each on 16 vCPUs (Intel Xeon).", "r²SCAN+rVV10 single point of a slab in our DFT code, 5 runs (108 to 228 atoms): 91 to 856 s each on 16 vCPUs (Intel Xeon)."]}